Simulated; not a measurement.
{"reaction": "ZrF4 + SiHCl3 → Zr(SiCl3)F3 + HF", "what": "Silylation in the gas: the SiCl3 of SiHCl3 takes the place of F on Zr, and that leaves with its H.", "about": "One reaction of two uncharged molecules in the gas. The first is a precursor for atomic layer or chemical vapour deposition, a fragment of one or the product of its earlier exchanges, and the other a co-reactant, etchant, by-product or radical that it may meet. Such reactions run where doses overlap, and are only analogues of those on a surface. The reaction was listed by rule, so the same pair may react faster in another way, and its molecules may never have been made. Each is taken as a monomer, though some, such as BH3 and many of Al's, dimerise. Formulas show which atoms are joined, and no multiple bonds.", "method": {"program": "PySCF 2.15.1, in Gaussian basis sets with density fitting. Elements beyond Kr have scalar-relativistic core potentials, and lighter ones no relativity.", "search": "The learned potential OrbMol-v2 searched each molecule's shapes, conformers and spins. It sought the path from random guesses with the bonds half made, and by drawing the free molecules together, and followed each saddle down on both sides. Isomers of one complex are taken to interconvert freely.", "structures": "The lowest few forms of each molecule and the lowest path's saddles were relaxed in ωB97X-D3(BJ), in def2-TZVP with def2-SVP on C and H. So were that path's intermediates, and the reactants' complex and the deepest one where the potential binds them by over 34 kJ/mol, in one whole spin. That functional also gave the harmonic vibrations (by finite differences), the dipoles, the Mayer bond orders and the Hirshfeld charges, whose free atoms are spherical, spin-restricted Hartree–Fock ones.", "energies": "Single points on those structures in def2-TZVPD, with no counterpoise correction. ωB97M-V is the main method, and each molecule has the spin that is lowest in it. Open shells are unrestricted, and so is a singlet saddle, pair's complex or molecule with a partly filled d shell, where ωB97X-D3(BJ) finds that lower. Those states were tested for stability only in that functional, from which the others start. The d⁰ molecules of Cr, Ru and Os were tested too, unless a doubt says otherwise, but are taken as open shells only where all four functionals prefer that by 8 kJ/mol or more, since exact exchange favours it. Other singlet molecules are restricted and untested. r²SCAN has no exact exchange, and usually puts barriers too low. Spin–orbit coupling is left out, but for the levels of free O, OH and halogen atoms, which are from separate first-order PBE0 runs in our DFT code.", "CCSD(T)": "On restricted Hartree–Fock orbitals with a frozen core, in def2-TZVPP, plus MP2's change on going to def2-QZVPP. It isn't extrapolated to a complete basis. Transition metals' outer s and p shells, and the d shells of Ga to Br and In to I, are correlated in these valence bases with no counterpoise correction, which overbinds their saddles and complexes (by up to 26 kJ/mol, or 39%, in a few tests in MP2).", "thermal_terms": "Ideal gases at 1 bar, of rigid rotors with unscaled harmonic vibrations, each in one conformer. The entropy of modes under about 100 cm⁻¹ is damped by Grimme's formula. All the methods share these terms."}, "known_errors": ["Against measurements on small molecules, ωB97M-V missed three of our five marks. Its reaction enthalpies are off by 7 kJ/mol on average (8%) in 27 cases with no transition metal, which passed, and by 20 (24%) in 14 with one, which missed. Its 16 rates of abstraction are off threefold on average, which passed. Its 12 other rates are off twentyfold, and their changes between like cases by 106%, which missed. The worst are its only two of transition metals: Ti(NMe2)4 with NH3 is ten million times too slow, for no known reason, and Fe(CO)4 with H2, which changes spin, 20,000 times too fast. Its 20 activation energies are off by 7 kJ/mol (42%), which missed. In that order CCSD(T), which lacks that Ti case, is off by 6%, 16%, elevenfold, eightfold and 21%. Four more cases have no calculated rate. Nearly all the rates are of silanes and germanes, and none is of Mo, W, Ru, Rh or Ir, nor of an exchange between centres, a silylation, an addition to an oxo or a transfer of O.", "In 47 random cases with a rate, most of them small, a separate search from other random starts gave one over ten times higher in 1 (2%), by 300,000 times, and over ten times lower in 2.", "DFT refines only the potential's lowest saddle for a stage, unless that fails. "], "molecules": {"ZrF4": {"spin": "singlet", "reacting_bonds": ["Zr–F 1.90 Å, order 0.92"], "charges_e": ["Zr +1.06"], "dipole_D": 0.01, "symmetry_number": 12}, "SiHCl3": {"spin": "singlet", "reacting_bonds": ["H–Si 1.47 Å, order 0.94"], "dipole_D": 0.83, "symmetry_number": 3}, "Zr(SiCl3)F3": {"spin": "singlet", "reacting_bonds": ["Zr–Si 2.68 Å, order 0.73"], "charges_e": ["Zr +0.80"], "dipole_D": 0.8, "symmetry_number": 1}, "HF": {"spin": "singlet", "reacting_bonds": ["H–F 0.93 Å, order 0.97"], "dipole_D": 1.9, "symmetry_number": 1}}, "reaction_enthalpy_at_298_K_kJ_mol": {"ωB97M-V": 217.7, "PW6B95-D3(BJ)": 207.8, "PBE0-D3(BJ)": 204.5, "r²SCAN-D4": 219.7, "CCSD(T)": 215.9, "range": "15.2 kJ/mol, 7% of their mean size", "signs": "agree"}, "of_which_zero_point_kJ_mol": -2.7, "reaction_entropy_at_298_K_J_mol_K": 0.1, "ωB97M-V_reaction_free_energy_at_1_bar_kJ_mol": {"100 °C": 218.6, "200 °C": 219.7, "300 °C": 220.9, "400 °C": 222.0}, "paths": [{"whole_spin": "singlet", "tries": 240, "path": "The lowest found, which DFT didn't confirm whole, so it has no rate. A lower one may exist.", "stages": [{"saddle_between": "the reactants' complex and an intermediate that of the reacting bonds has only the old Zr–F and the new H–F, by descents in DFT", "imaginary_mode_cm-1": "381i", "enthalpy_over_the_free_reactants_at_298_K_kJ_mol": {"ωB97M-V": 160.4, "PW6B95-D3(BJ)": 159.8, "PBE0-D3(BJ)": 158.9, "r²SCAN-D4": 156.4, "CCSD(T)": 168.0, "range": "11.6 kJ/mol, 7% of their mean size", "signs": "agree"}, "of_which_zero_point_kJ_mol": -4.2, "entropy_at_298_K_J_mol_K": -159.4, "parting": ["Zr–F 2.25 Å, order 0.33", "H–Si 1.87 Å, order 0.43"], "forming": ["Zr–Si 3.36 Å, order 0.00", "H–F 1.08 Å, order 0.57"], "other_bonds_between_the_two": ["Zr–Cl 2.72 Å, order 0.39", "Zr–Cl 2.72 Å, order 0.38"], "charge_on_the_first_reactants_atoms_e": -0.14, "structure_Å": "Zr 0.00 0.00 0.00; F -0.12 1.77 -0.64; F -1.05 -0.05 1.57; F 1.75 0.63 1.26; F -1.10 -0.92 -1.23; Cl 2.09 -0.51 -1.67; Si 3.01 -1.49 0.07; H 2.62 0.01 1.12; Cl 1.11 -2.41 0.64; Cl 4.07 -3.02 -0.75"}, {"no_saddle_in_DFT": "The potential has one between an intermediate and the products' complex. DFT converged no saddle from it.", "electronic_energy_of_the_potentials_saddle_over_the_free_reactants_kJ_mol": {"ωB97M-V": 172.2, "PW6B95-D3(BJ)": 172.7, "PBE0-D3(BJ)": 173.3, "r²SCAN-D4": 179.1, "range": "6.9 kJ/mol, 4% of their mean size", "signs": "agree"}}], "lowest_complexes_found": [{"what": "the products' complex", "enthalpy_over_the_free_reactants_at_298_K_kJ_mol": {"ωB97M-V": 155.9, "PW6B95-D3(BJ)": 151.9, "PBE0-D3(BJ)": 142.3, "r²SCAN-D4": 153.4, "range": "13.6 kJ/mol, 9% of their mean size", "signs": "agree"}, "entropy_at_298_K_J_mol_K": -139.0, "parting": ["Zr–F 2.33 Å, order 0.25", "H–Si 2.70 Å, order 0.00"], "forming": ["Zr–Si 2.76 Å, order 0.78", "H–F 0.98 Å, order 0.79"], "charge_on_the_first_reactants_atoms_e": -0.06}, {"what": "an intermediate that of the reacting bonds has only the old Zr–F and the new H–F", "enthalpy_over_the_free_reactants_at_298_K_kJ_mol": {"ωB97M-V": 163.3, "PW6B95-D3(BJ)": 162.4, "PBE0-D3(BJ)": 165.8, "r²SCAN-D4": 170.5, "range": "8.1 kJ/mol, 5% of their mean size", "signs": "agree"}, "entropy_at_298_K_J_mol_K": -144.2, "parting": ["Zr–F 2.38 Å, order 0.22", "H–Si 2.20 Å, order 0.18"], "forming": ["Zr–Si 3.48 Å, order 0.00", "H–F 0.97 Å, order 0.81"], "other_bonds_between_the_two": ["Zr–Cl 2.66 Å, order 0.45", "Zr–Cl 2.66 Å, order 0.45"], "charge_on_the_first_reactants_atoms_e": -0.11}]}], "notes_on_the_results": {"doubts": ["In the product an atom bridges the metal and a Si (Si–Cl 2.19 Å, order 0.86), which its formula doesn't show."]}, "run_times": ["search over shapes, conformers and spins, with the learned potential OrbMol-v2, 4 runs (2 to 8 atoms): 12 to 22 s each on 4 vCPUs (AMD EPYC).", "ωB97X-D3(BJ) relaxations and vibrations, and single points in four functionals, in PySCF, 3 runs (5 to 8 atoms): 78 to 679 s each on 8 vCPUs (AMD EPYC, Intel Xeon).", "ωB97X-D3(BJ) relaxations and vibrations, and single points in four functionals, in PySCF (2 atoms): 10 s on 4 vCPUs (AMD EPYC).", "search for a reaction's path, with the learned potential OrbMol-v2, 2 runs (10 atoms): 271 to 529 s each on 16 vCPUs (AMD EPYC).", "ωB97X-D3(BJ) saddle search and vibrations, and single points in four functionals, in PySCF, 2 runs (10 atoms): 2,080 to 3,609 s each on 16 vCPUs (AMD EPYC, Intel Xeon).", "ωB97X-D3(BJ) relaxation of a complex, its vibrations, and single points in four functionals, in PySCF, 2 runs (10 atoms): 580 to 841 s each on 16 vCPUs (AMD EPYC, Intel Xeon).", "CCSD(T) in a triple-zeta basis, and MP2 in that and a quadruple-zeta one, in PySCF (10 atoms): 3,307 s on 32 vCPUs (AMD EPYC).", "CCSD(T) in a triple-zeta basis, and MP2 in that and a quadruple-zeta one, in PySCF (5 atoms): 151 s on 8 vCPUs (AMD EPYC).", "CCSD(T) in a triple-zeta basis, and MP2 in that and a quadruple-zeta one, in PySCF, 2 runs (2 to 5 atoms): 4 to 143 s each on 4 vCPUs (AMD EPYC).", "CCSD(T) in a triple-zeta basis, and MP2 in that and a quadruple-zeta one, in PySCF (8 atoms): 1,850 s on 16 vCPUs (AMD EPYC)."]}